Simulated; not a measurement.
{"series": "The slip by 1/3[1 1 -2 0] on (0 0 0 1) in WC-type crystals", "what_changes": "the crystal", "about": "These values are gathered from the members' own records, and the series may have further members that aren't given here. A pair of members is compared in the methods that have both. The methods disagree on it if two put it in opposite orders, each by more than any stated margin, and it's otherwise too close to tell if one is within that margin. Signs are counted likewise. A percentage is null where the mean size is within the margin. Agreement between methods doesn't show that they're right.", "quantities": [{"quantity": "the highest energy on the straight path, in mJ/m²", "methods_and_checks": ["r²SCAN relaxed a member in the DFT code, with plane waves and PAW, and any other functional is a single point on that structure, scaled to its own volume but for HSE06 and TASK. The energy of slip hasn't been checked against measurements."], "members": [{"member": "MoC", "r2SCAN": 3768.0, "PBEsol": 3924.0, "RPBE": 3488.0, "LDA": 4047.0}, {"member": "MoP", "r2SCAN": 2563.0, "PBEsol": 2618.0, "RPBE": 2266.0, "LDA": 2699.0}, {"member": "WC", "r2SCAN": 4533.0, "PBEsol": 4588.0, "RPBE": 4163.0, "LDA": 4699.0}], "agreement": {"margin": 5.0, "all methods": {"on_each_member's_sign": {"agree": 3, "disagree": 0}, "on_each_pair's_order": {"agree": 3, "disagree": 0}}, "PBEsol against r2SCAN": {"on_each_member's_sign": {"agree": 3, "disagree": 0}, "on_each_pair's_order": {"agree": 3, "disagree": 0}, "mean_difference": 88.7, "mean_absolute_difference_as_percent_of_the_mean_size": 2.4, "mean_absolute_difference_in_changes_between_members_as_percent_of_their_mean_size": 5.1}, "RPBE against r2SCAN": {"on_each_member's_sign": {"agree": 3, "disagree": 0}, "on_each_pair's_order": {"agree": 3, "disagree": 0}, "mean_difference": -316.0, "mean_absolute_difference_as_percent_of_the_mean_size": 8.7, "mean_absolute_difference_in_changes_between_members_as_percent_of_their_mean_size": 4.6}, "LDA against r2SCAN": {"on_each_member's_sign": {"agree": 3, "disagree": 0}, "on_each_pair's_order": {"agree": 3, "disagree": 0}, "mean_difference": 194.0, "mean_absolute_difference_as_percent_of_the_mean_size": 5.3, "mean_absolute_difference_in_changes_between_members_as_percent_of_their_mean_size": 7.3}}}, {"quantity": "the highest energy on the path that relaxes sideways, in mJ/m²", "methods_and_checks": ["r²SCAN relaxed a member in the DFT code, with plane waves and PAW, and any other functional is a single point on that structure, scaled to its own volume but for HSE06 and TASK. The energy of slip hasn't been checked against measurements."], "members": [{"member": "MoC", "r2SCAN": 2231.0, "PBEsol": 2231.0, "RPBE": 2034.0, "LDA": 2294.0}, {"member": "MoP", "r2SCAN": 2279.0, "PBEsol": 2241.0, "RPBE": 2051.0, "LDA": 2285.0}, {"member": "WC", "r2SCAN": 2961.0, "PBEsol": 2857.0, "RPBE": 2685.0, "LDA": 2903.0}], "agreement": {"margin": 5.0, "all methods": {"on_each_member's_sign": {"agree": 3, "disagree": 0}, "on_each_pair's_order": {"agree": 2, "disagree": 1}}, "PBEsol against r2SCAN": {"on_each_member's_sign": {"agree": 3, "disagree": 0}, "on_each_pair's_order": {"agree": 3, "disagree": 0}, "mean_difference": -47.3, "mean_absolute_difference_as_percent_of_the_mean_size": 1.9, "mean_absolute_difference_in_changes_between_members_as_percent_of_their_mean_size": 14.2}, "RPBE against r2SCAN": {"on_each_member's_sign": {"agree": 3, "disagree": 0}, "on_each_pair's_order": {"agree": 3, "disagree": 0}, "mean_difference": -234.0, "mean_absolute_difference_as_percent_of_the_mean_size": 9.4, "mean_absolute_difference_in_changes_between_members_as_percent_of_their_mean_size": 10.8}, "LDA against r2SCAN": {"on_each_member's_sign": {"agree": 3, "disagree": 0}, "on_each_pair's_order": {"agree": 2, "disagree": 1}, "mean_difference": 3.67, "mean_absolute_difference_as_percent_of_the_mean_size": 1.7, "mean_absolute_difference_in_changes_between_members_as_percent_of_their_mean_size": 16.6}}}]}